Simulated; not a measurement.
{"series": "Ordered monolayers: R–SH → RS* + ½ H₂; bare WC(0001), ending in W; 3.90 molecules per nm²", "what_changes": "the tail", "about": "These values are gathered from the members' own records, and the series may have further members that aren't given here. A pair of members is compared in the methods that have both. The methods disagree on it if two put it in opposite orders, each by more than any stated margin, and it's otherwise too close to tell if one is within that margin. Signs are counted likewise. A percentage is null where the mean size is within the margin. Agreement between methods doesn't show that they're right.", "quantities": [{"quantity": "the energy of the equation, per molecule, in eV", "methods_and_checks": ["Plane-wave PAW DFT in VASP 6.6.1, at 0 K with no vibrations. rev-vdW-DF2 relaxed the structures, and r²SCAN+rVV10, optB88-vdW and BEEF-vdW are single points on those. These calculations missed our marks against measured monolayers, as their changes of work function are off by 69 to 87%, mostly too negative, and their energies are unchecked. A second, harder search of 55 random layers found a packing over 0.1 eV lower for 3 of them, by up to 0.3 eV (16%). It moved their changes of work function, which depend strongly on the packing, by about 0.14 eV (12%) on average, and by up to 1.6 eV."], "members": [{"member": "R = phenyl", "note": "A ring has leant over, and binds the metal through its own carbons, so its values are unlike an upright layer's, which in BEEF-vdW is often the lower.", "rev-vdW-DF2": -3.0, "r²SCAN+rVV10": -3.04, "optB88-vdW": -2.93, "BEEF-vdW": -2.25}, {"member": "R = octyl", "rev-vdW-DF2": -3.2, "r²SCAN+rVV10": -3.33, "optB88-vdW": -3.33, "BEEF-vdW": -2.61}, {"member": "R = dodecyl", "rev-vdW-DF2": -3.53, "r²SCAN+rVV10": -3.67, "optB88-vdW": -3.79, "BEEF-vdW": -2.89}, {"member": "R = octadecyl", "rev-vdW-DF2": -4.06, "r²SCAN+rVV10": -4.23, "optB88-vdW": -4.56, "BEEF-vdW": -3.21}], "agreement": {"margin": 0.1, "all methods": {"on_each_member's_sign": {"agree": 4, "disagree": 0}, "on_each_pair's_order": {"agree": 6, "disagree": 0}}, "r²SCAN+rVV10 against rev-vdW-DF2": {"on_each_member's_sign": {"agree": 4, "disagree": 0}, "on_each_pair's_order": {"agree": 6, "disagree": 0}, "mean_difference": -0.12, "mean_absolute_difference_as_percent_of_the_mean_size": 3.5, "mean_absolute_difference_in_changes_between_members_as_percent_of_their_mean_size": 11.4}, "optB88-vdW against rev-vdW-DF2": {"on_each_member's_sign": {"agree": 4, "disagree": 0}, "on_each_pair's_order": {"agree": 6, "disagree": 0}, "mean_difference": -0.205, "mean_absolute_difference_as_percent_of_the_mean_size": 7.0, "mean_absolute_difference_in_changes_between_members_as_percent_of_their_mean_size": 52.4}, "BEEF-vdW against rev-vdW-DF2": {"on_each_member's_sign": {"agree": 4, "disagree": 0}, "on_each_pair's_order": {"agree": 6, "disagree": 0}, "mean_difference": 0.707, "mean_absolute_difference_as_percent_of_the_mean_size": 20.5, "mean_absolute_difference_in_changes_between_members_as_percent_of_their_mean_size": 25.4}}}, {"quantity": "the change of work function, in eV", "methods_and_checks": ["Plane-wave PAW DFT in VASP 6.6.1, at 0 K with no vibrations. rev-vdW-DF2 relaxed the structures, and r²SCAN+rVV10, optB88-vdW and BEEF-vdW are single points on those. These calculations missed our marks against measured monolayers, as their changes of work function are off by 69 to 87%, mostly too negative, and their energies are unchecked. A second, harder search of 55 random layers found a packing over 0.1 eV lower for 3 of them, by up to 0.3 eV (16%). It moved their changes of work function, which depend strongly on the packing, by about 0.14 eV (12%) on average, and by up to 1.6 eV."], "members": [{"member": "R = phenyl", "note": "A ring has leant over, and binds the metal through its own carbons, so its values are unlike an upright layer's, which in BEEF-vdW is often the lower.", "rev-vdW-DF2": -1.95, "r²SCAN+rVV10": -2.17, "optB88-vdW": -1.9, "BEEF-vdW": -1.85}, {"member": "R = octyl", "rev-vdW-DF2": -2.17, "r²SCAN+rVV10": -2.41, "optB88-vdW": -2.14, "BEEF-vdW": -2.1}, {"member": "R = dodecyl", "rev-vdW-DF2": -2.16, "r²SCAN+rVV10": -2.4, "optB88-vdW": -2.13, "BEEF-vdW": -2.09}, {"member": "R = octadecyl", "rev-vdW-DF2": -2.18, "r²SCAN+rVV10": -2.42, "optB88-vdW": -2.13, "BEEF-vdW": -2.12}], "agreement": {"margin": 0.3, "all methods": {"on_each_member's_sign": {"agree": 4, "disagree": 0}, "on_each_pair's_order": {"agree": 0, "disagree": 0, "too_close_to_tell": 6}}, "r²SCAN+rVV10 against rev-vdW-DF2": {"on_each_member's_sign": {"agree": 4, "disagree": 0}, "on_each_pair's_order": {"agree": 0, "disagree": 0, "too_close_to_tell": 6}, "mean_difference": -0.235, "mean_absolute_difference_as_percent_of_the_mean_size": 11.1, "mean_absolute_difference_in_changes_between_members_as_percent_of_their_mean_size": null}, "optB88-vdW against rev-vdW-DF2": {"on_each_member's_sign": {"agree": 4, "disagree": 0}, "on_each_pair's_order": {"agree": 0, "disagree": 0, "too_close_to_tell": 6}, "mean_difference": 0.04, "mean_absolute_difference_as_percent_of_the_mean_size": 1.9, "mean_absolute_difference_in_changes_between_members_as_percent_of_their_mean_size": null}, "BEEF-vdW against rev-vdW-DF2": {"on_each_member's_sign": {"agree": 4, "disagree": 0}, "on_each_pair's_order": {"agree": 0, "disagree": 0, "too_close_to_tell": 6}, "mean_difference": 0.075, "mean_absolute_difference_as_percent_of_the_mean_size": 3.5, "mean_absolute_difference_in_changes_between_members_as_percent_of_their_mean_size": null}}}]}